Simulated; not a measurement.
{"formula": "La6Mg23Bi", "space_group": "Fm-3m", "property": "Bader charges", "method": {"name": "r²SCAN, with Bader's analysis of the density", "program": "our DFT code", "known_error": "In our tests on over 100 crystals, our DFT code's and VASP's mean charges of an element differed by 0.01 e in the median, and by about 0.3 e at most, in perchlorates, where our DFT code's match a calculation with all the electrons."}, "notes": ["Sites are numbered by element in the order of the structure's list, and are given only where an element's atoms differ by 0.05 e or more.", "A Bader charge is not an oxidation state: in a salt it's usually smaller, and in an alloy it also counts how the atoms share the space.", "Our own script averages the atoms' charges, and gives any maximum of the density on a bond between two like atoms of a non-metal or metalloid to those atoms.", "Electrons between the atoms, as in an electride, count as an atom's unless the density has a maximum there.", "The values leave out spin–orbit coupling."], "values": {"mean_charges_e": {"La": 1.05, "Mg": -0.2, "Bi": -1.63}, "charges_of_unlike_sites_e": {"Mg1": 0.61, "Mg2": 0.29, "Mg3": -0.2, "Mg4": -0.68}, "mean_basin_volumes_Å3": {"La": 29.8, "Mg": 25.0, "Bi": 44.1}}, "structure": {"cell": {"a": 14.729}, "sites": [["La", "24e", 0.2801, 0, 0], ["Mg", "4a", 0, 0, 0], ["Mg", "24d", 0, 0.25, 0.25], ["Mg", "32f", 0.1243, 0.1243, 0.1243], ["Mg", "32f", 0.3284, 0.3284, 0.3284], ["Bi", "4b", 0.5, 0.5, 0.5]], "relaxed_in": "r²SCAN", "starting_structure": "a guess, made by putting other elements into another crystal's structure, and relaxing or resizing it with learned potentials"}, "ground_state": {"method": "r²SCAN", "program": "our DFT code", "energy_above_hull_meV_per_atom": 0, "magnetic_order": "none"}, "run_times": {"this_property": ["Our DFT code, r²SCAN single point with Bader charges (30 atoms, 5×5×5 k-mesh): 32 s on 16 vCPUs (Intel Xeon)."]}}